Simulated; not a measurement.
{"formula": "SrGaAtO6", "space_group": "P-31c", "property": "orbital make-up of the electronic states", "method": {"name": "r²SCAN, with Löwdin's projections of the states", "program": "our DFT code", "known_error": "In our tests on 61 crystals, our DFT code and VASP agreed within 0.05 eV on a centre and 1 point on a share nine times in ten, but another choice of orbitals often changes a share by 10 to 60% of itself, and typically moves a centre by 0.1 eV, or by 0.3 for an early metal's d and 0.7 for a metal's p."}, "notes": ["Our DFT code projects the states on free atoms' orbitals, made orthogonal by Löwdin's method, and our own script averages over energy, so counts and shares are approximate.", "A shell's centre is the mean energy of the middle 80% of its filled states, over all its element's atoms, and its marks are the means around their 10% and 90% points. Its count includes its share of the bonds, so a formally empty shell has one too.", "What a shell has below the lowest energy that is counted, as in the 2s bands of N, O and F, is left out, so its count can be short.", "Energies are from the valence-band top, and states are counted down to −12 eV, or −17 for Ga 4s. A shell may have gaps between its marks, so its centre is a mean and needn't be a level. Weight in a distant band can pull a mark far out, and the centre too.", "The shares of the highest filled and the lowest empty state are means over any states that are degenerate with them. Those within 0.3 eV can differ, since a flatter band nearby can outweigh that state.", "The rest of the states lies in shells that aren't named, such as most elements' outer s, or in no orbital, as between the atoms. Most metals' empty p shells aren't projected on, so their neighbours' counts and shares take in part of that weight.", "The empty d shell of Sr is projected on for the shares, and not for the counts.", "The d shell of Sr is wide enough to take in part of the neighbours' states, so its weight in the filled states can be too high.", "These states are calculated without spin–orbit coupling, which would split At 6p.", "The remaining notes are on the crystal's structure and ground state.", "Nearly all the compounds of At from which the hull is built are copies of like elements' compounds, so a missing competing phase is likelier than usual.", "Spin–orbit coupling, left out unless a result names it, is strong in At. In our r²SCAN tests it raised four astatides' formation energies by 0.2 eV per At atom, lowered KAtF₄'s by as much, and narrowed the astatides' gaps by up to 0.9 eV.", "The gap in r²SCAN is typically 20 to 30% too narrow, by our tests."], "structure": {"cell": {"a": 5.259, "c": 10.868}, "sites": [["Sr", "2b", 0, 0, 0], ["Ga", "2c", "1/3", "2/3", 0.25], ["At", "2d", "2/3", "1/3", 0.25], ["O", "12i", 0.001, 0.3776, 0.147]], "relaxed_in": "r²SCAN", "starting_structure": "a guess, made by putting other elements into another crystal's structure, with its cell estimated from like compounds, by learned potentials and a fit to DFT's volumes"}, "values": {"filled_shells": {"Ga 4s": {"electrons_per_atom": 0.5, "centre_eV": -5.06, "lower_mark_eV": -8.9, "upper_mark_eV": -4.6}, "Ga 4p": {"electrons_per_atom": 0.7, "centre_eV": -3.09, "lower_mark_eV": -5.4, "upper_mark_eV": -1.7}, "At 6p": {"electrons_per_atom": 1.5, "centre_eV": -4.93, "lower_mark_eV": -5.3, "upper_mark_eV": -3.9}, "O 2p": {"electrons_per_atom": 5.0, "centre_eV": -1.65, "lower_mark_eV": -4.9, "upper_mark_eV": -0.2}}, "shares_within_0.3_eV_of_the_valence_band_top_percent": {"O 2p": 97, "Sr 4d": 1, "the rest": 2}, "shares_within_0.3_eV_of_the_conduction_band_bottom_percent": {"O 2p": 66, "Ga 4s": 2, "the rest": 32}, "shares_of_the_highest_filled_state_percent": {"O 2p": 97, "Sr 4d": 1, "the rest": 2}, "shares_of_the_lowest_empty_state_percent": {"O 2p": 61, "Ga 4s": 2, "the rest": 37}}, "ground_state": {"method": "r²SCAN", "program": "our DFT code", "energy_above_hull_meV_per_atom": 64, "magnetic_order": "none"}, "run_times": {"this_property": ["Our DFT code, r²SCAN single point with density of states, 2 runs (18 atoms, 108 k-points, 720-point k-mesh for the density of states): 24 to 25 s each on 16 vCPUs (Intel Xeon).", "Of these, the runs added for the analysis of the shells (methods run: r²SCAN) used 6.7 vCPU-minutes.", "Of these, the runs added for the analysis of the band edges (methods run: r²SCAN) used 6.4 vCPU-minutes.", "A calculation may also rest on runs that weren't added for it."]}}